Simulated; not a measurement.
{"series": "Wet etching by H₂O₂ with F⁻, as an oxidant, with 3 further water molecules: Si–CH₂SiH₃, with OH or F on the centre", "what_changes": "the number of F groups on the centre", "about": "These values are gathered from the members' own records, and the series may have further members that aren't given here. A pair of members is compared in the methods that have both. The methods disagree on it if two put it in opposite orders, each by more than any stated margin, and it's otherwise too close to tell if one is within that margin. Signs are counted likewise. A percentage is null where the mean size is within the margin. Agreement between methods doesn't show that they're right.", "quantities": [{"quantity": "the free-energy barrier at 25 °C, in kJ/mol, as the largest rise from the separate reactants, their complex or an intermediate", "methods_and_checks": ["Each cluster is a free molecule, whose name gives the bond that breaks after a dash, or as atoms 1 and 2 of its SMILES, and one step's rate isn't a film's etch rate. The functionals' values are def2-TZVPD single points by PySCF 2.15.1, in SMD water unless another continuum is named, on B3LYP-D4's structures, which a learned potential proposed, and with B3LYP-D4's vibrations. Any CCSD(T) is Psi4 1.11's DLPNO, with MP2's correction to the basis limit and ωB97M-V's solvation. The separate reactants are the cluster alone, and the etchant with its waters, each at 1 mol/L but for water, which is pure. Every method's barrier is along the path whose top is the lowest found by ωB97M-V, though it may start from a minimum beside that path, and every method's highest free energy is on that same path, which needn't be the lowest by the other methods. These calculations missed their check against measurements. ωB97M-V's barriers are 13 kJ/mol (17%) off on average for molecules in water, and order 49 of 53 clearly different pairs rightly, but its differences are about as far off as the measured ones are large. Against films' etch rates it's 27 kJ/mol (30%) off for Si, Ge and their compounds, and 44 (54%) too low for metals' oxides. It orders only 24 of 35 clear pairs of films rightly, and wrongly makes nitride faster than silica in dilute HF, and Ge slower than Si in H₂O₂.", "In our oxidations by peroxides, ωB97M-V is on average 14 kJ/mol (about 12% of the barrier) above CCSD(T) at 100 highest saddles whose O–O is over 1.7 Å, by up to 49, but on average level with it at 292 shorter ones. So a barrier with a long O–O is probably too high, and its choice between two mechanisms with unlike O–O lengths is unreliable.", "The products' complex is the lowest oxidised form that was found, which may lie further steps beyond the last saddle.", "The etchant's parts start together, and the cost of bringing them together from a dilute bath is left out."], "members": [{"member": "Si(OH)₃–CH₂SiH₃", "note": "Oxidation in several steps. Its zero leaves out the coming together of F⁻ and H₂O₂ from a dilute bath, whose free energy is −6 kJ/mol by ωB97M-V at 1 mol/L, from three waters round each.", "ωB97M-V": 173.5, "PBE0-D3(BJ)": 158.9, "r²SCAN-D4": 113.8, "LC-ωPBE-D3(BJ)": 201.6, "ωB97M-V in C-PCM": 165.0}, {"member": "Si(OH)₂F–CH₂SiH₃", "note": "Oxidation in several steps. Its zero leaves out the coming together of F⁻ and H₂O₂ from a dilute bath, whose free energy is −6 kJ/mol by ωB97M-V at 1 mol/L, from three waters round each.", "ωB97M-V": 158.4, "PBE0-D3(BJ)": 140.5, "r²SCAN-D4": 93.8, "LC-ωPBE-D3(BJ)": 186.9, "ωB97M-V in C-PCM": 151.7}, {"member": "Si(OH)F₂–CH₂SiH₃", "note": "Oxidation in several steps. Its zero leaves out the coming together of F⁻ and H₂O₂ from a dilute bath, whose free energy is −6 kJ/mol by ωB97M-V at 1 mol/L, from three waters round each.", "ωB97M-V": 136.9, "LC-ωPBE-D3(BJ)": 167.1, "ωB97M-V in C-PCM": 132.4}, {"member": "SiF₃–CH₂SiH₃", "note": "Oxidation in several steps. Its zero leaves out the coming together of F⁻ and H₂O₂ from a dilute bath, whose free energy is −6 kJ/mol by ωB97M-V at 1 mol/L, from three waters round each.", "ωB97M-V": 114.4, "PBE0-D3(BJ)": 108.1, "r²SCAN-D4": 67.1, "LC-ωPBE-D3(BJ)": 142.8, "ωB97M-V in C-PCM": 113.6}]}, {"quantity": "the path's highest free energy above the separate reactants at 25 °C, in kJ/mol", "methods_and_checks": ["Each cluster is a free molecule, whose name gives the bond that breaks after a dash, or as atoms 1 and 2 of its SMILES, and one step's rate isn't a film's etch rate. The functionals' values are def2-TZVPD single points by PySCF 2.15.1, in SMD water unless another continuum is named, on B3LYP-D4's structures, which a learned potential proposed, and with B3LYP-D4's vibrations. Any CCSD(T) is Psi4 1.11's DLPNO, with MP2's correction to the basis limit and ωB97M-V's solvation. The separate reactants are the cluster alone, and the etchant with its waters, each at 1 mol/L but for water, which is pure. Every method's barrier is along the path whose top is the lowest found by ωB97M-V, though it may start from a minimum beside that path, and every method's highest free energy is on that same path, which needn't be the lowest by the other methods. These calculations missed their check against measurements. ωB97M-V's barriers are 13 kJ/mol (17%) off on average for molecules in water, and order 49 of 53 clearly different pairs rightly, but its differences are about as far off as the measured ones are large. Against films' etch rates it's 27 kJ/mol (30%) off for Si, Ge and their compounds, and 44 (54%) too low for metals' oxides. It orders only 24 of 35 clear pairs of films rightly, and wrongly makes nitride faster than silica in dilute HF, and Ge slower than Si in H₂O₂.", "In our oxidations by peroxides, ωB97M-V is on average 14 kJ/mol (about 12% of the barrier) above CCSD(T) at 100 highest saddles whose O–O is over 1.7 Å, by up to 49, but on average level with it at 292 shorter ones. So a barrier with a long O–O is probably too high, and its choice between two mechanisms with unlike O–O lengths is unreliable.", "The products' complex is the lowest oxidised form that was found, which may lie further steps beyond the last saddle.", "The etchant's parts start together, and the cost of bringing them together from a dilute bath is left out."], "members": [{"member": "Si(OH)₃–CH₂SiH₃", "ωB97M-V": 173.5, "PBE0-D3(BJ)": 158.9, "r²SCAN-D4": 113.8, "LC-ωPBE-D3(BJ)": 201.6, "ωB97M-V in C-PCM": 165.0}, {"member": "Si(OH)₂F–CH₂SiH₃", "ωB97M-V": 158.4, "PBE0-D3(BJ)": 140.5, "r²SCAN-D4": 93.8, "LC-ωPBE-D3(BJ)": 186.9, "ωB97M-V in C-PCM": 151.7}, {"member": "Si(OH)F₂–CH₂SiH₃", "ωB97M-V": 136.9, "LC-ωPBE-D3(BJ)": 167.1, "ωB97M-V in C-PCM": 132.4}, {"member": "SiF₃–CH₂SiH₃", "ωB97M-V": 110.7, "PBE0-D3(BJ)": 108.1, "r²SCAN-D4": 61.9, "LC-ωPBE-D3(BJ)": 142.8, "ωB97M-V in C-PCM": 104.4}]}]}